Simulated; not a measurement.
{"formula": "Fr2YAgCl6", "space_group": "Fm-3m", "property": "Bader charges", "method": {"name": "r²SCAN+rVV10, with Bader's analysis of the density", "program": "our DFT code", "known_error": "In our tests on over 100 crystals, our DFT code's and VASP's mean charges of an element differed by 0.01 e in the median, and by about 0.3 e at most, in perchlorates, where our DFT code's match a calculation with all the electrons."}, "notes": ["A Bader charge is not an oxidation state: in a salt it's usually smaller, and in an alloy it also counts how the atoms share the space.", "Our own script averages the atoms' charges, and gives any maximum of the density on a bond between two like atoms of a non-metal or metalloid to those atoms.", "The values leave out spin–orbit coupling.", "The remaining notes are on the crystal's structure and ground state.", "Nearly all the compounds of Fr from which the hull is built are copies of like elements' compounds, so a missing competing phase is likelier than usual.", "r²SCAN+rVV10 puts Cu's and Ag's filled d levels too high, so such a compound's gap is typically 1 to 2 eV too narrow, and can close."], "structure": {"cell": {"a": 10.674}, "sites": [["Fr", "8c", 0.25, 0.25, 0.25], ["Ag", "4a", 0, 0, 0], ["Y", "4b", 0.5, 0.5, 0.5], ["Cl", "24e", 0.2542, 0, 0]], "relaxed_in": "r²SCAN+rVV10", "starting_structure": "a guess, made by putting other elements into another crystal's structure, with its cell estimated from like compounds, by learned potentials and a fit to DFT's volumes"}, "values": {"mean_charges_e": {"Fr": 0.89, "Ag": 0.65, "Y": 2.16, "Cl": -0.77}, "mean_basin_volumes_Å3": {"Fr": 41.7, "Ag": 18.7, "Y": 13.7, "Cl": 31.4}}, "ground_state": {"method": "r²SCAN+rVV10", "program": "our DFT code", "energy_above_hull_meV_per_atom": 0, "magnetic_order": "none"}, "run_times": {"this_property": ["Our DFT code, r²SCAN+rVV10 single point with Bader charges (10 atoms, 5×5×5 k-mesh): 21 s on 4 vCPUs (Intel Xeon)."]}}